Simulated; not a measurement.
{"series": "Thermal ALD from Ti(C6H6)2 and Al(CH3)3 and then H2", "what_changes": "the film or its face", "about": "These values are gathered from the members' own records, and the series may have further members that aren't given here. A pair of members is compared in the methods that have both. The methods disagree on it if two put it in opposite orders, each by more than any stated margin, and it's otherwise too close to tell if one is within that margin. Signs are counted likewise. A percentage is null where the mean size is within the margin. Agreement between methods doesn't show that they're right.", "quantities": [{"quantity": "the lowest temperature at which one dose of the precursor by itself leaves a C atom a nm² in broken ligands, in K", "methods_and_checks": ["Our own mean-field simulations of thermal ALD on one face of the film, every 25 °C from 50 to 650 °C, with rate constants from plane-wave DFT: rev-vdW-DF2's structures and vibrations, and each functional's single points. Doses are 10 Pa of the precursor for 2 s and 100 Pa of each co-reactant for 10 s. optB88-vdW is close kin to rev-vdW-DF2, and RPBE has no dispersion, which can give a molecule a false barrier to landing. The model has only the film's own surface and buries free carbon only where a quantity says so, so it can miss the decomposition that ends a real window. It assumes that by-products never return, so that an uphill cycle can run, that a dose of Si or B limits itself, and that just one layer of a compound film can react in a cycle, and mixes freely. It also assumes that H and a co-reactant's own species don't crowd the precursor's, though in DFT's layers they do. Many windows rest on that, so a note gives rev-vdW-DF2's value with shared crowding where it differs. Each cycle has its own list of steps, whose choice can change a carbon-bearing precursor's growth hundreds of times, and decide whether there is any. A full layer can jam, since a step's products need their whole size in it, which can give a false lack of growth. Growth can be very sensitive to those sizes: making one residue 7% smaller cut one cycle's a hundredfold, and giving fragments that differ only in H their own sizes, in place of one, moved some onsets by over 200 K, in several functionals alike. Growth counts as the film's where it's near its composition, the precursor doesn't go on depositing with its residues, and no one foreign solid stays favoured, with over one atom a nm² of its foreign elements on the face, through all the doses (in unlimited growth, the precursor's) of the last cycle, or of most of the last ones where they swing. One usually is after some dose, so a real film may be impure. Growth doesn't count as self-limited where a longer dose of the precursor, or of a co-reactant with Al or Zn, was found to raise the deposit steeply, to several layers. All four functionals put every checked deposition from a halide, a carbonyl or RuO4 too far uphill, by about half of its enthalpy's mean size, so a lack of growth, or etching, may be false even where they agree. This model missed our pass mark against published processes (70% of each outcome right, and temperatures within 50 K, better than guessing their median and 75% in order). So did an earlier version, whose cases guided its changes. It ran at its own doses, on flat faces, and is fitted to no case, but wasn't built blind to any. Growth counted, self-limited or not, at any temperature that the paper tried, unless one foreign solid stayed favoured. The figures are rev-vdW-DF2's. Its new cases are too few for a pass. Of 6 processes that grew the metal, it grew it in 3, but all of those are just old cases with one more dose. In 6 that grew an oxide or a nitride, it grew no metal, but nothing else either. For 7 precursors, its temperatures of decomposition were a mean 219 K from the published ones (42% of the absolute temperature; +162 K with its sign), or 120 K (23%; +40 K) if their carbon can become graphite, against 85 K for guessing their median. Many of the published ones are only upper bounds, and one is disputed. On the old cases, which are no test of the changes, it grew the metal in 19 of the 24 that did (RPBE in 4, and rev-vdW-DF2 in 2 if every adsorbate crowds every other), and wrongly in 3 of the 11 that didn't. It was off by 78 K (16%; +58 K) in 18 lowest reported temperatures of growth, against 47 K for guessing, and by 267 K (50%; +255 K) in 8 of decomposition, or 126 K (24%; +37 K) with graphite, against 86 K. Temperatures outside 50 to 650 °C count as those ends, and without graphite 9 of the 15 precursors didn't decompose below 650 °C. Most of the processes that grew the metal burn the ligands of Ru, Rh or Ir, and none confirms the model's growth from a chloride, or of a silicide or an aluminide. The model also missed our pass mark on published processes for Co, Cu, Ni, Pt, W and four nitrides, with no silicide or aluminide among them. They were listed beforehand, but the model was then changed after runs on closely related cycles, and a few weren't calculated. In rev-vdW-DF2 it grew the metal in 13 of 15 that did (7 if every adsorbate crowds every other, and 4 in RPBE), though two of those were only a Cu precursor's own decomposition. The count stayed at 13 until more of nitrogen's steps were added, which made it 14, but that came after these results had been seen, so the gain is no test. It grew the metal in just 2 of 12 more that had been set aside as poorer tests. It grew a conducting nitride in 2 of 10 that did, and only from 450 °C. Of 28 that gave an oxide, another nitride or nothing, it wrongly grew the conductor in 11 (4 with that crowding), and nothing in 14. With O₂ or O₃ as the only co-reactant, all 12 processes of Co, Cu, Ni and W really gave oxides, but it gave the metal in 7. It was off by a mean 122 K (23% of the absolute temperature; +89 K with its sign) in 11 lowest reported temperatures of growth, most of all on the nitrides, against 79 K for guessing their median. In 11 temperatures of decomposition, many only bounds and none on Cu or Ni, it was off by 264 K (51%; +264 K), or 135 K (26%; +84 K) with graphite, against 66 K. Those figures count as 650 °C the 2 that didn't grow below that, and the 7 that didn't decompose (1 with graphite)."], "members": [{"member": "Al₃Ti(110)", "note": "None up to 923 K in RPBE. Perhaps lower in rev-vdW-DF2, r²SCAN+rVV10 and optB88-vdW. The precursor's carbon has no sink in the model's main runs, so any that stays shuts the face, and limits the growth by assumption. A lack of deposition by the precursor alone, or a window's upper end, is therefore no sign that it's stable. Only bare C atoms and chains become graphite, so any other fragments can jam the face, and delay that by over 100 K. Near or below the simulated amounts of C*, DFT's layers rebuild the face or react, so their saturation is unsure, and a real face may go on reacting.", "rev-vdW-DF2": 323.0, "r²SCAN+rVV10": 323.0, "optB88-vdW": 323.0}, {"member": "γ-TiAl(110)", "note": "None up to 923 K in RPBE. Perhaps lower in rev-vdW-DF2, r²SCAN+rVV10 and optB88-vdW. The precursor's carbon has no sink in the model's main runs, so any that stays shuts the face, and limits the growth by assumption. A lack of deposition by the precursor alone, or a window's upper end, is therefore no sign that it's stable. In the other limit, if its carbon can also become graphite with no barrier, which may be too easy, the precursor alone first goes on depositing at 325 °C in rev-vdW-DF2. Only bare C atoms and chains become graphite, so any other fragments can jam the face, and delay that by over 100 K. Near or below the simulated amounts of C*, DFT's layers rebuild the face or react, so their saturation is unsure, and a real face may go on reacting.", "rev-vdW-DF2": 323.0, "r²SCAN+rVV10": 323.0, "optB88-vdW": 323.0}], "agreement": {"margin": 25.0, "all methods": {"on_each_member's_sign": {"agree": 2, "disagree": 0}, "on_each_pair's_order": {"agree": 0, "disagree": 0, "too_close_to_tell": 1}}, "r²SCAN+rVV10 against rev-vdW-DF2": {"on_each_member's_sign": {"agree": 2, "disagree": 0}, "on_each_pair's_order": {"agree": 0, "disagree": 0, "too_close_to_tell": 1}, "mean_difference": 0.0, "mean_absolute_difference_as_percent_of_the_mean_size": 0.0, "mean_absolute_difference_in_changes_between_members_as_percent_of_their_mean_size": null}, "optB88-vdW against rev-vdW-DF2": {"on_each_member's_sign": {"agree": 2, "disagree": 0}, "on_each_pair's_order": {"agree": 0, "disagree": 0, "too_close_to_tell": 1}, "mean_difference": 0.0, "mean_absolute_difference_as_percent_of_the_mean_size": 0.0, "mean_absolute_difference_in_changes_between_members_as_percent_of_their_mean_size": null}}}, {"quantity": "the lowest temperature at which the precursor by itself goes on depositing if its carbon can also become graphite with no barrier, in K", "methods_and_checks": ["Our own mean-field simulations of thermal ALD on one face of the film, every 25 °C from 50 to 650 °C, with rate constants from plane-wave DFT: rev-vdW-DF2's structures and vibrations, and each functional's single points. Doses are 10 Pa of the precursor for 2 s and 100 Pa of each co-reactant for 10 s. optB88-vdW is close kin to rev-vdW-DF2, and RPBE has no dispersion, which can give a molecule a false barrier to landing. The model has only the film's own surface and buries free carbon only where a quantity says so, so it can miss the decomposition that ends a real window. It assumes that by-products never return, so that an uphill cycle can run, that a dose of Si or B limits itself, and that just one layer of a compound film can react in a cycle, and mixes freely. It also assumes that H and a co-reactant's own species don't crowd the precursor's, though in DFT's layers they do. Many windows rest on that, so a note gives rev-vdW-DF2's value with shared crowding where it differs. Each cycle has its own list of steps, whose choice can change a carbon-bearing precursor's growth hundreds of times, and decide whether there is any. A full layer can jam, since a step's products need their whole size in it, which can give a false lack of growth. Growth can be very sensitive to those sizes: making one residue 7% smaller cut one cycle's a hundredfold, and giving fragments that differ only in H their own sizes, in place of one, moved some onsets by over 200 K, in several functionals alike. Growth counts as the film's where it's near its composition, the precursor doesn't go on depositing with its residues, and no one foreign solid stays favoured, with over one atom a nm² of its foreign elements on the face, through all the doses (in unlimited growth, the precursor's) of the last cycle, or of most of the last ones where they swing. One usually is after some dose, so a real film may be impure. Growth doesn't count as self-limited where a longer dose of the precursor, or of a co-reactant with Al or Zn, was found to raise the deposit steeply, to several layers. All four functionals put every checked deposition from a halide, a carbonyl or RuO4 too far uphill, by about half of its enthalpy's mean size, so a lack of growth, or etching, may be false even where they agree. This model missed our pass mark against published processes (70% of each outcome right, and temperatures within 50 K, better than guessing their median and 75% in order). So did an earlier version, whose cases guided its changes. It ran at its own doses, on flat faces, and is fitted to no case, but wasn't built blind to any. Growth counted, self-limited or not, at any temperature that the paper tried, unless one foreign solid stayed favoured. The figures are rev-vdW-DF2's. Its new cases are too few for a pass. Of 6 processes that grew the metal, it grew it in 3, but all of those are just old cases with one more dose. In 6 that grew an oxide or a nitride, it grew no metal, but nothing else either. For 7 precursors, its temperatures of decomposition were a mean 219 K from the published ones (42% of the absolute temperature; +162 K with its sign), or 120 K (23%; +40 K) if their carbon can become graphite, against 85 K for guessing their median. Many of the published ones are only upper bounds, and one is disputed. On the old cases, which are no test of the changes, it grew the metal in 19 of the 24 that did (RPBE in 4, and rev-vdW-DF2 in 2 if every adsorbate crowds every other), and wrongly in 3 of the 11 that didn't. It was off by 78 K (16%; +58 K) in 18 lowest reported temperatures of growth, against 47 K for guessing, and by 267 K (50%; +255 K) in 8 of decomposition, or 126 K (24%; +37 K) with graphite, against 86 K. Temperatures outside 50 to 650 °C count as those ends, and without graphite 9 of the 15 precursors didn't decompose below 650 °C. Most of the processes that grew the metal burn the ligands of Ru, Rh or Ir, and none confirms the model's growth from a chloride, or of a silicide or an aluminide. The model also missed our pass mark on published processes for Co, Cu, Ni, Pt, W and four nitrides, with no silicide or aluminide among them. They were listed beforehand, but the model was then changed after runs on closely related cycles, and a few weren't calculated. In rev-vdW-DF2 it grew the metal in 13 of 15 that did (7 if every adsorbate crowds every other, and 4 in RPBE), though two of those were only a Cu precursor's own decomposition. The count stayed at 13 until more of nitrogen's steps were added, which made it 14, but that came after these results had been seen, so the gain is no test. It grew the metal in just 2 of 12 more that had been set aside as poorer tests. It grew a conducting nitride in 2 of 10 that did, and only from 450 °C. Of 28 that gave an oxide, another nitride or nothing, it wrongly grew the conductor in 11 (4 with that crowding), and nothing in 14. With O₂ or O₃ as the only co-reactant, all 12 processes of Co, Cu, Ni and W really gave oxides, but it gave the metal in 7. It was off by a mean 122 K (23% of the absolute temperature; +89 K with its sign) in 11 lowest reported temperatures of growth, most of all on the nitrides, against 79 K for guessing their median. In 11 temperatures of decomposition, many only bounds and none on Cu or Ni, it was off by 264 K (51%; +264 K), or 135 K (26%; +84 K) with graphite, against 66 K. Those figures count as 650 °C the 2 that didn't grow below that, and the 7 that didn't decompose (1 with graphite)."], "members": [{"member": "Al₃Ti(110)", "note": "No temperature can be given in RPBE. The precursor's carbon has no sink in the model's main runs, so any that stays shuts the face, and limits the growth by assumption. A lack of deposition by the precursor alone, or a window's upper end, is therefore no sign that it's stable. Only bare C atoms and chains become graphite, so any other fragments can jam the face, and delay that by over 100 K. Near or below the simulated amounts of C*, DFT's layers rebuild the face or react, so their saturation is unsure, and a real face may go on reacting."}, {"member": "γ-TiAl(110)", "note": "No temperature can be given in RPBE. The precursor's carbon has no sink in the model's main runs, so any that stays shuts the face, and limits the growth by assumption. A lack of deposition by the precursor alone, or a window's upper end, is therefore no sign that it's stable. In the other limit, if its carbon can also become graphite with no barrier, which may be too easy, the precursor alone first goes on depositing at 325 °C in rev-vdW-DF2. Only bare C atoms and chains become graphite, so any other fragments can jam the face, and delay that by over 100 K. Near or below the simulated amounts of C*, DFT's layers rebuild the face or react, so their saturation is unsure, and a real face may go on reacting.", "rev-vdW-DF2": 598.0, "optB88-vdW": 598.0}]}, {"quantity": "the width of the film's window of self-limited growth up to 400 °C, in K (25 for each temperature in it)", "methods_and_checks": ["Our own mean-field simulations of thermal ALD on one face of the film, every 25 °C from 50 to 650 °C, with rate constants from plane-wave DFT: rev-vdW-DF2's structures and vibrations, and each functional's single points. Doses are 10 Pa of the precursor for 2 s and 100 Pa of each co-reactant for 10 s. optB88-vdW is close kin to rev-vdW-DF2, and RPBE has no dispersion, which can give a molecule a false barrier to landing. The model has only the film's own surface and buries free carbon only where a quantity says so, so it can miss the decomposition that ends a real window. It assumes that by-products never return, so that an uphill cycle can run, that a dose of Si or B limits itself, and that just one layer of a compound film can react in a cycle, and mixes freely. It also assumes that H and a co-reactant's own species don't crowd the precursor's, though in DFT's layers they do. Many windows rest on that, so a note gives rev-vdW-DF2's value with shared crowding where it differs. Each cycle has its own list of steps, whose choice can change a carbon-bearing precursor's growth hundreds of times, and decide whether there is any. A full layer can jam, since a step's products need their whole size in it, which can give a false lack of growth. Growth can be very sensitive to those sizes: making one residue 7% smaller cut one cycle's a hundredfold, and giving fragments that differ only in H their own sizes, in place of one, moved some onsets by over 200 K, in several functionals alike. Growth counts as the film's where it's near its composition, the precursor doesn't go on depositing with its residues, and no one foreign solid stays favoured, with over one atom a nm² of its foreign elements on the face, through all the doses (in unlimited growth, the precursor's) of the last cycle, or of most of the last ones where they swing. One usually is after some dose, so a real film may be impure. Growth doesn't count as self-limited where a longer dose of the precursor, or of a co-reactant with Al or Zn, was found to raise the deposit steeply, to several layers. All four functionals put every checked deposition from a halide, a carbonyl or RuO4 too far uphill, by about half of its enthalpy's mean size, so a lack of growth, or etching, may be false even where they agree. This model missed our pass mark against published processes (70% of each outcome right, and temperatures within 50 K, better than guessing their median and 75% in order). So did an earlier version, whose cases guided its changes. It ran at its own doses, on flat faces, and is fitted to no case, but wasn't built blind to any. Growth counted, self-limited or not, at any temperature that the paper tried, unless one foreign solid stayed favoured. The figures are rev-vdW-DF2's. Its new cases are too few for a pass. Of 6 processes that grew the metal, it grew it in 3, but all of those are just old cases with one more dose. In 6 that grew an oxide or a nitride, it grew no metal, but nothing else either. For 7 precursors, its temperatures of decomposition were a mean 219 K from the published ones (42% of the absolute temperature; +162 K with its sign), or 120 K (23%; +40 K) if their carbon can become graphite, against 85 K for guessing their median. Many of the published ones are only upper bounds, and one is disputed. On the old cases, which are no test of the changes, it grew the metal in 19 of the 24 that did (RPBE in 4, and rev-vdW-DF2 in 2 if every adsorbate crowds every other), and wrongly in 3 of the 11 that didn't. It was off by 78 K (16%; +58 K) in 18 lowest reported temperatures of growth, against 47 K for guessing, and by 267 K (50%; +255 K) in 8 of decomposition, or 126 K (24%; +37 K) with graphite, against 86 K. Temperatures outside 50 to 650 °C count as those ends, and without graphite 9 of the 15 precursors didn't decompose below 650 °C. Most of the processes that grew the metal burn the ligands of Ru, Rh or Ir, and none confirms the model's growth from a chloride, or of a silicide or an aluminide. The model also missed our pass mark on published processes for Co, Cu, Ni, Pt, W and four nitrides, with no silicide or aluminide among them. They were listed beforehand, but the model was then changed after runs on closely related cycles, and a few weren't calculated. In rev-vdW-DF2 it grew the metal in 13 of 15 that did (7 if every adsorbate crowds every other, and 4 in RPBE), though two of those were only a Cu precursor's own decomposition. The count stayed at 13 until more of nitrogen's steps were added, which made it 14, but that came after these results had been seen, so the gain is no test. It grew the metal in just 2 of 12 more that had been set aside as poorer tests. It grew a conducting nitride in 2 of 10 that did, and only from 450 °C. Of 28 that gave an oxide, another nitride or nothing, it wrongly grew the conductor in 11 (4 with that crowding), and nothing in 14. With O₂ or O₃ as the only co-reactant, all 12 processes of Co, Cu, Ni and W really gave oxides, but it gave the metal in 7. It was off by a mean 122 K (23% of the absolute temperature; +89 K with its sign) in 11 lowest reported temperatures of growth, most of all on the nitrides, against 79 K for guessing their median. In 11 temperatures of decomposition, many only bounds and none on Cu or Ni, it was off by 264 K (51%; +264 K), or 135 K (26%; +84 K) with graphite, against 66 K. Those figures count as 650 °C the 2 that didn't grow below that, and the 7 that didn't decompose (1 with graphite)."], "members": [{"member": "Al₃Ti(110)", "note": "The precursor's carbon has no sink in the model's main runs, so any that stays shuts the face, and limits the growth by assumption. A lack of deposition by the precursor alone, or a window's upper end, is therefore no sign that it's stable. Only bare C atoms and chains become graphite, so any other fragments can jam the face, and delay that by over 100 K. Near or below the simulated amounts of C*, DFT's layers rebuild the face or react, so their saturation is unsure, and a real face may go on reacting.", "rev-vdW-DF2": 0.0, "r²SCAN+rVV10": 0.0, "optB88-vdW": 0.0, "RPBE": 0.0}, {"member": "γ-TiAl(110)", "note": "The precursor's carbon has no sink in the model's main runs, so any that stays shuts the face, and limits the growth by assumption. A lack of deposition by the precursor alone, or a window's upper end, is therefore no sign that it's stable. In the other limit, if its carbon can also become graphite with no barrier, which may be too easy, the precursor alone first goes on depositing at 325 °C in rev-vdW-DF2. Only bare C atoms and chains become graphite, so any other fragments can jam the face, and delay that by over 100 K. Near or below the simulated amounts of C*, DFT's layers rebuild the face or react, so their saturation is unsure, and a real face may go on reacting.", "rev-vdW-DF2": 0.0, "r²SCAN+rVV10": 0.0, "optB88-vdW": 0.0, "RPBE": 0.0}], "agreement": {"margin": 25.0, "all methods but RPBE": {"on_each_member's_sign": {"agree": 0, "disagree": 0, "too_close_to_tell": 2}, "on_each_pair's_order": {"agree": 0, "disagree": 0, "too_close_to_tell": 1}}, "all methods": {"on_each_member's_sign": {"agree": 0, "disagree": 0, "too_close_to_tell": 2}, "on_each_pair's_order": {"agree": 0, "disagree": 0, "too_close_to_tell": 1}}, "r²SCAN+rVV10 against rev-vdW-DF2": {"on_each_member's_sign": {"agree": 0, "disagree": 0, "too_close_to_tell": 2}, "on_each_pair's_order": {"agree": 0, "disagree": 0, "too_close_to_tell": 1}, "mean_difference": 0.0, "mean_absolute_difference_as_percent_of_the_mean_size": null, "mean_absolute_difference_in_changes_between_members_as_percent_of_their_mean_size": null}, "optB88-vdW against rev-vdW-DF2": {"on_each_member's_sign": {"agree": 0, "disagree": 0, "too_close_to_tell": 2}, "on_each_pair's_order": {"agree": 0, "disagree": 0, "too_close_to_tell": 1}, "mean_difference": 0.0, "mean_absolute_difference_as_percent_of_the_mean_size": null, "mean_absolute_difference_in_changes_between_members_as_percent_of_their_mean_size": null}, "RPBE against rev-vdW-DF2": {"on_each_member's_sign": {"agree": 0, "disagree": 0, "too_close_to_tell": 2}, "on_each_pair's_order": {"agree": 0, "disagree": 0, "too_close_to_tell": 1}, "mean_difference": 0.0, "mean_absolute_difference_as_percent_of_the_mean_size": null, "mean_absolute_difference_in_changes_between_members_as_percent_of_their_mean_size": null}}}]}